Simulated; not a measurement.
{"formula": "Rb5CuP2", "space_group": "P6_3/mmc", "property": "effective masses", "method": {"name": "r²SCAN+rVV10 without spin–orbit coupling or phonons, as the bare bands' conductivity masses, averaged over each edge's carriers at 300 K", "program": "The DFT code and BoltzTraP2 26.3.1"}, "notes": ["A carrier's mass is the harmonic mean over directions.", "The distance to the next band is the least at one k-point, among the states within 0.1 eV of the edge."], "caution": "Some of these results are doubtful; see the notes after them.", "values": {"electron_mass_mₑ": 0.3, "electron_masses_by_direction_mₑ": {"in the ab plane": 0.36, "along c": 0.23}, "electron_density_of_states_mass_mₑ": 0.3, "effective_density_of_conduction_states_at_300_K_per_cm3": 4.2e+18, "conduction_bottom_at": "Γ", "distance_to_the_next_conduction_band_eV": 0.68, "hole_mass_mₑ": 2.4, "hole_masses_by_direction_mₑ": {"in the ab plane": 2.4, "along c": 2.2}, "hole_density_of_states_mass_mₑ": 4.4, "effective_density_of_valence_states_at_300_K_per_cm3": 2.3e+20, "valence_top_at": "M", "distance_to_the_next_valence_band_eV": 0.0}, "structure": {"cell": {"a": 5.849, "c": 18.6}, "sites": [["Rb", "2c", "1/3", "2/3", 0.25], ["Rb", "4e", 0, 0, 0.1482], ["Rb", "4f", "1/3", "2/3", 0.0497], ["Cu", "2d", "1/3", "2/3", 0.75], ["P", "4f", "1/3", "2/3", 0.631]], "relaxed_in": "r²SCAN+rVV10", "starting_structure": "a guess, made by putting other elements into another crystal's structure, and relaxing or resizing it with learned potentials"}, "ground_state": {"method": "r²SCAN+rVV10", "program": "dft", "energy_above_hull_meV_per_atom": 0, "magnetic_order": "none"}, "notes_on_the_results": {"notes": ["The gap of these bands, 0.35 eV, is well under HSE06's with spin–orbit coupling, 0.81, so a light band's mass is probably too light.", "The remaining notes are on the crystal's structure and ground state.", "In r²SCAN+rVV10, a gap as narrow as this crystal's is often half the real one, or less."], "on_the_method": {"known_error": "These bands' gap is far from HSE06's, which our tests don't cover, and a light band's mass can then be off by a factor of two or more."}}, "run_times": {"this_property": ["r²SCAN+rVV10 single point with band energies, 6 runs (16 atoms, 54 k-points): from 10 s (bands at 10 k-points) to 54 s (bands at 320 k-points) on 16 vCPUs (Intel Xeon), summing to 3.0 min.", "BoltzTraP2, band interpolation and Boltzmann transport (16 atoms, 6 bands, 150 irreducible k-points): 9 s on 4 vCPUs (AMD EPYC).", "Together these used 49 vCPU-minutes."]}}